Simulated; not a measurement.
{"reaction": "PtH3F3 + H2 → PtH4F2 + HF", "what": "Hydrogenolysis in the gas: one H of H2 takes the place of F on Pt, and that leaves with the other.", "about": "One reaction of two uncharged molecules in the gas. The first is a precursor for atomic layer or chemical vapour deposition, a fragment of one or the product of its earlier exchanges, and the other a co-reactant, etchant, by-product or radical that it may meet. Such reactions run where doses overlap, and are only analogues of those on a surface. The reaction was listed by rule, so the same pair may react faster in another way, and its molecules may never have been made. Each is taken as a monomer, though some, such as BH3 and many of Al's, dimerise. Formulas show which atoms are joined, and no multiple bonds.", "method": {"program": "PySCF 2.15.1, in Gaussian basis sets with density fitting. Elements beyond Kr have scalar-relativistic core potentials, and lighter ones no relativity.", "search": "The learned potential OrbMol-v2 searched each molecule's shapes, conformers and spins. It sought the path from random guesses with the bonds half made, and by drawing the free molecules together, and followed each saddle down on both sides. Isomers of one complex are taken to interconvert freely.", "structures": "The lowest few forms of each molecule and the lowest path's saddles were relaxed in ωB97X-D3(BJ), in def2-TZVP with def2-SVP on C and H. So were that path's intermediates, and the reactants' complex and the deepest one where the potential binds them by over 34 kJ/mol, in one whole spin. That functional also gave the harmonic vibrations (by finite differences), the dipoles, the Mayer bond orders and the Hirshfeld charges, whose free atoms are spherical, spin-restricted Hartree–Fock ones.", "energies": "Single points on those structures in def2-TZVPD, with no counterpoise correction. ωB97M-V is the main method, and each molecule has the spin that is lowest in it. Open shells are unrestricted, and so is a singlet saddle, pair's complex or molecule with a partly filled d shell, where ωB97X-D3(BJ) finds that lower. Those states were tested for stability only in that functional, from which the others start. The d⁰ molecules of Cr, Ru and Os were tested too, unless a doubt says otherwise, but are taken as open shells only where all four functionals prefer that by 8 kJ/mol or more, since exact exchange favours it. Other singlet molecules are restricted and untested. r²SCAN has no exact exchange, and usually puts barriers too low. Spin–orbit coupling is left out, but for the levels of free O, OH and halogen atoms, which are from separate first-order PBE0 runs in our DFT code.", "CCSD(T)": "On restricted Hartree–Fock orbitals with a frozen core, in def2-TZVPP, plus MP2's change on going to def2-QZVPP. It isn't extrapolated to a complete basis. Transition metals' outer s and p shells, and the d shells of Ga to Br and In to I, are correlated in these valence bases with no counterpoise correction, which overbinds their saddles and complexes (by up to 26 kJ/mol, or 39%, in a few tests in MP2).", "thermal_terms": "Ideal gases at 1 bar, of rigid rotors with unscaled harmonic vibrations, each in one conformer. The entropy of modes under about 100 cm⁻¹ is damped by Grimme's formula. All the methods share these terms."}, "known_errors": ["Against measurements on small molecules, ωB97M-V missed three of our five marks. Its reaction enthalpies are off by 7 kJ/mol on average (8%) in 27 cases with no transition metal, which passed, and by 20 (24%) in 14 with one, which missed. Its 16 rates of abstraction are off threefold on average, which passed. Its 12 other rates are off twentyfold, and their changes between like cases by 106%, which missed. The worst are its only two of transition metals: Ti(NMe2)4 with NH3 is ten million times too slow, for no known reason, and Fe(CO)4 with H2, which changes spin, 20,000 times too fast. Its 20 activation energies are off by 7 kJ/mol (42%), which missed. In that order CCSD(T), which lacks that Ti case, is off by 6%, 16%, elevenfold, eightfold and 21%. Four more cases have no calculated rate. Nearly all the rates are of silanes and germanes, and none is of Mo, W, Ru, Rh or Ir, nor of an exchange between centres, a silylation, an addition to an oxo or a transfer of O.", "In 47 random cases with a rate, most of them small, a separate search from other random starts gave one over ten times higher in 1 (2%), by 300,000 times, and over ten times lower in 2.", "DFT refines only the potential's lowest saddle for a stage, unless that fails. "], "caution": "Some of these results are doubtful; see the notes after them.", "molecules": {"PtH3F3": {"spin": "triplet", "reacting_bonds": ["Pt–F 1.92 Å, order 0.74"], "charges_e": ["Pt +0.66"], "dipole_D": 3.68, "symmetry_number": 1}, "H2": {"spin": "singlet", "reacting_bonds": ["H–H 0.76 Å, order 1.00"], "dipole_D": 0.0, "symmetry_number": 2}, "PtH4F2": {"spin": "triplet", "reacting_bonds": ["Pt–H 1.61 Å, order 0.74"], "charges_e": ["Pt +0.53"], "dipole_D": 3.36, "symmetry_number": 2}, "HF": {"spin": "singlet", "reacting_bonds": ["H–F 0.93 Å, order 0.97"], "dipole_D": 1.9, "symmetry_number": 1}}, "reaction_enthalpy_at_298_K_kJ_mol": {"ωB97M-V": -112.5, "PBE0-D3(BJ)": -112.3, "r²SCAN-D4": -83.6, "CCSD(T)": -127.5, "range": "43.9 kJ/mol, 40% of their mean size", "signs": "agree"}, "of_which_zero_point_kJ_mol": 4.4, "reaction_entropy_at_298_K_J_mol_K": 27.1, "ωB97M-V_reaction_free_energy_at_1_bar_kJ_mol": {"100 °C": -122.6, "200 °C": -125.1, "300 °C": -127.5, "400 °C": -129.8}, "paths": [{"whole_spin": "triplet", "tries": 240, "path": "None was found, which doesn't show that the reaction is slow.", "lowest_complexes_found": [{"what": "the products' complex", "enthalpy_over_the_free_reactants_at_298_K_kJ_mol": {"ωB97M-V": -142.3, "PBE0-D3(BJ)": -140.5, "r²SCAN-D4": -111.2, "range": "31.1 kJ/mol, 24% of their mean size", "signs": "agree"}, "entropy_at_298_K_J_mol_K": -93.1, "parting": ["Pt–F 3.50 Å, order 0.05", "H–H 3.25 Å, order 0.00"], "forming": ["Pt–H 1.62 Å, order 0.74", "H–F 0.95 Å, order 0.91"], "charge_on_the_first_reactants_atoms_e": -0.16, "spin_on_them": 1.75}]}], "doubts": ["An open 5d shell has strong spin–orbit coupling, which is left out, and can move these energies by tens of kJ/mol.", "Some of these results are doubtful; see the notes after them."], "notes_on_the_results": {"caution": ["No singlet minimum was found for PtH4F2. In ωB97X-D3(BJ) every such start rearranged, the best to a form at least 384 kJ/mol lower, in which a new F–H bond has formed and a ligand has left the Pt. So the values below are for a high-lying triplet, and not for what the pair would really form."], "doubts": ["PtH3F3 didn't converge in PW6B95-D3(BJ).", "In ωB97X-D3(BJ) PtH3F3 has a singlet form at least 240 kJ/mol lower, in which a new H–H bond has formed, so it may not last.", "In ωB97X-D3(BJ) PtH4F2 has a singlet form at least 384 kJ/mol lower, in which a new F–H bond has formed and a ligand has left the Pt, so it may not last."]}, "run_times": ["search over shapes, conformers and spins, with the learned potential OrbMol-v2, 4 runs (2 to 7 atoms): 12 to 44 s each on 4 vCPUs (AMD EPYC, Intel Xeon).", "ωB97X-D3(BJ) relaxations and vibrations, and single points in four functionals, in PySCF, 2 runs (7 atoms): 926 to 2,108 s each on 16 vCPUs (AMD EPYC, Intel Xeon).", "ωB97X-D3(BJ) relaxations and vibrations, and single points in four functionals, in PySCF, 2 runs (2 atoms): 8 to 10 s each on 4 vCPUs (AMD EPYC).", "search for a reaction's path, with the learned potential OrbMol-v2, 2 runs (9 atoms): 100 to 275 s each on 16 vCPUs (AMD EPYC, Intel Xeon).", "ωB97X-D3(BJ) relaxation of a complex, its vibrations, and single points in four functionals, in PySCF (9 atoms): 660 s on 8 vCPUs (Intel Xeon).", "CCSD(T) in a triple-zeta basis, and MP2 in that and a quadruple-zeta one, in PySCF, 2 runs (7 atoms): 886 to 1,316 s each on 8 vCPUs (AMD EPYC).", "CCSD(T) in a triple-zeta basis, and MP2 in that and a quadruple-zeta one, in PySCF, 2 runs (2 atoms): 4 s each on 4 vCPUs (AMD EPYC)."]}